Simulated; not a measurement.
{"series": "Wet etching by H₃O⁺ (hydrolysis), with 1 further water molecule: In(OH)₂(H₂O) bound to an element of group V", "what_changes": "the group that leaves", "about": "These values are gathered from the members' own records, and the series may have further members that aren't given here. A pair of members is compared in the methods that have both. The methods disagree on it if two put it in opposite orders, each by more than any stated margin, and it's otherwise too close to tell if one is within that margin. Signs are counted likewise. A percentage is null where the mean size is within the margin. Agreement between methods doesn't show that they're right.", "quantities": [{"quantity": "the free-energy barrier at 25 °C, in kJ/mol, as the largest rise from the separate reactants, their complex or an intermediate", "methods_and_checks": ["Each cluster is a free molecule, whose name gives the bond that breaks after a dash, or as atoms 1 and 2 of its SMILES, and one step's rate isn't a film's etch rate. The functionals' values are def2-TZVPD single points by PySCF 2.15.1, in SMD water unless another continuum is named, on B3LYP-D4's structures, which a learned potential proposed, and with B3LYP-D4's vibrations. Any CCSD(T) is Psi4 1.11's DLPNO, with MP2's correction to the basis limit and ωB97M-V's solvation. The separate reactants are the cluster alone, and the etchant with its waters, each at 1 mol/L but for water, which is pure. Every method's barrier is along the path whose top is the lowest found by ωB97M-V, though it may start from a minimum beside that path, and every method's highest free energy is on that same path, which needn't be the lowest by the other methods. These calculations missed their check against measurements. ωB97M-V's barriers are 13 kJ/mol (17%) off on average for molecules in water, and order 49 of 53 clearly different pairs rightly, but its differences are about as far off as the measured ones are large. Against films' etch rates it's 27 kJ/mol (30%) off for Si, Ge and their compounds, and 44 (54%) too low for metals' oxides. It orders only 24 of 35 clear pairs of films rightly, and wrongly makes nitride faster than silica in dilute HF, and Ge slower than Si in H₂O₂.", "A metal starts with at most four neighbours here, fewer than it has in many solids, and so may react far more easily than its film. Its levels include its uptake of water, which is taken to be fast, so they aren't like for like with a nonmetal's. It can take up only the case's own few waters, which it shares with any second metal, so it may still have too few.", "The continuum alone hydrates a small ion too weakly, so with few waters the separate reactants lie too high, by tens of kJ/mol where there are none, and the levels above them are too low. The barrier can still be much higher, with so little water to carry a proton or hydrate the group that leaves.", "Water's own path also runs in such a bath, so a barrier above water's doesn't mean that this etchant slows the step."], "members": [{"member": "In(OH)₂(H₂O)–PH₂", "note": "Hydrolysis.", "ωB97M-V": 111.6, "PBE0-D3(BJ)": 91.9, "r²SCAN-D4": 91.1, "LC-ωPBE-D3(BJ)": 93.3, "CCSD(T)": 110.8, "ωB97M-V in C-PCM": 116.9}, {"member": "In(OH)₂(H₂O)–AsH₂", "note": "Hydrolysis.", "ωB97M-V": 115.9, "PBE0-D3(BJ)": 92.2, "r²SCAN-D4": 99.7, "LC-ωPBE-D3(BJ)": 96.0, "ωB97M-V in C-PCM": 142.1}], "agreement": {"margin": 4.0, "all methods": {"on_each_member's_sign": {"agree": 2, "disagree": 0}, "on_each_pair's_order": {"agree": 0, "disagree": 0, "too_close_to_tell": 1}}, "PBE0-D3(BJ) against ωB97M-V": {"on_each_member's_sign": {"agree": 2, "disagree": 0}, "on_each_pair's_order": {"agree": 0, "disagree": 0, "too_close_to_tell": 1}, "mean_difference": -21.7, "mean_absolute_difference_as_percent_of_the_mean_size": 19.1, "mean_absolute_difference_in_changes_between_members_as_percent_of_their_mean_size": 93.0}, "r²SCAN-D4 against ωB97M-V": {"on_each_member's_sign": {"agree": 2, "disagree": 0}, "on_each_pair's_order": {"agree": 1, "disagree": 0}, "mean_difference": -18.4, "mean_absolute_difference_as_percent_of_the_mean_size": 16.1, "mean_absolute_difference_in_changes_between_members_as_percent_of_their_mean_size": 100.0}, "LC-ωPBE-D3(BJ) against ωB97M-V": {"on_each_member's_sign": {"agree": 2, "disagree": 0}, "on_each_pair's_order": {"agree": 0, "disagree": 0, "too_close_to_tell": 1}, "mean_difference": -19.1, "mean_absolute_difference_as_percent_of_the_mean_size": 16.8, "mean_absolute_difference_in_changes_between_members_as_percent_of_their_mean_size": 37.2}, "ωB97M-V in C-PCM against ωB97M-V": {"on_each_member's_sign": {"agree": 2, "disagree": 0}, "on_each_pair's_order": {"agree": 1, "disagree": 0}, "mean_difference": 15.8, "mean_absolute_difference_as_percent_of_the_mean_size": 13.8, "mean_absolute_difference_in_changes_between_members_as_percent_of_their_mean_size": 486.0}}}, {"quantity": "the path's highest free energy above the separate reactants at 25 °C, in kJ/mol", "methods_and_checks": ["Each cluster is a free molecule, whose name gives the bond that breaks after a dash, or as atoms 1 and 2 of its SMILES, and one step's rate isn't a film's etch rate. The functionals' values are def2-TZVPD single points by PySCF 2.15.1, in SMD water unless another continuum is named, on B3LYP-D4's structures, which a learned potential proposed, and with B3LYP-D4's vibrations. Any CCSD(T) is Psi4 1.11's DLPNO, with MP2's correction to the basis limit and ωB97M-V's solvation. The separate reactants are the cluster alone, and the etchant with its waters, each at 1 mol/L but for water, which is pure. Every method's barrier is along the path whose top is the lowest found by ωB97M-V, though it may start from a minimum beside that path, and every method's highest free energy is on that same path, which needn't be the lowest by the other methods. These calculations missed their check against measurements. ωB97M-V's barriers are 13 kJ/mol (17%) off on average for molecules in water, and order 49 of 53 clearly different pairs rightly, but its differences are about as far off as the measured ones are large. Against films' etch rates it's 27 kJ/mol (30%) off for Si, Ge and their compounds, and 44 (54%) too low for metals' oxides. It orders only 24 of 35 clear pairs of films rightly, and wrongly makes nitride faster than silica in dilute HF, and Ge slower than Si in H₂O₂.", "A metal starts with at most four neighbours here, fewer than it has in many solids, and so may react far more easily than its film. Its levels include its uptake of water, which is taken to be fast, so they aren't like for like with a nonmetal's. It can take up only the case's own few waters, which it shares with any second metal, so it may still have too few.", "The continuum alone hydrates a small ion too weakly, so with few waters the separate reactants lie too high, by tens of kJ/mol where there are none, and the levels above them are too low. The barrier can still be much higher, with so little water to carry a proton or hydrate the group that leaves.", "Water's own path also runs in such a bath, so a barrier above water's doesn't mean that this etchant slows the step."], "members": [{"member": "In(OH)₂(H₂O)–PH₂", "ωB97M-V": 51.3, "PBE0-D3(BJ)": 43.2, "r²SCAN-D4": 36.6, "LC-ωPBE-D3(BJ)": 40.2, "CCSD(T)": 53.3, "ωB97M-V in C-PCM": 35.2}, {"member": "In(OH)₂(H₂O)–AsH₂", "ωB97M-V": 56.2, "PBE0-D3(BJ)": 43.5, "r²SCAN-D4": 45.8, "LC-ωPBE-D3(BJ)": 42.9, "ωB97M-V in C-PCM": 60.7}], "agreement": {"margin": 4.0, "all methods": {"on_each_member's_sign": {"agree": 2, "disagree": 0}, "on_each_pair's_order": {"agree": 0, "disagree": 0, "too_close_to_tell": 1}}, "PBE0-D3(BJ) against ωB97M-V": {"on_each_member's_sign": {"agree": 2, "disagree": 0}, "on_each_pair's_order": {"agree": 0, "disagree": 0, "too_close_to_tell": 1}, "mean_difference": -10.4, "mean_absolute_difference_as_percent_of_the_mean_size": 19.3, "mean_absolute_difference_in_changes_between_members_as_percent_of_their_mean_size": 93.9}, "r²SCAN-D4 against ωB97M-V": {"on_each_member's_sign": {"agree": 2, "disagree": 0}, "on_each_pair's_order": {"agree": 1, "disagree": 0}, "mean_difference": -12.6, "mean_absolute_difference_as_percent_of_the_mean_size": 23.3, "mean_absolute_difference_in_changes_between_members_as_percent_of_their_mean_size": 87.8}, "LC-ωPBE-D3(BJ) against ωB97M-V": {"on_each_member's_sign": {"agree": 2, "disagree": 0}, "on_each_pair's_order": {"agree": 0, "disagree": 0, "too_close_to_tell": 1}, "mean_difference": -12.2, "mean_absolute_difference_as_percent_of_the_mean_size": 22.7, "mean_absolute_difference_in_changes_between_members_as_percent_of_their_mean_size": 44.9}, "ωB97M-V in C-PCM against ωB97M-V": {"on_each_member's_sign": {"agree": 2, "disagree": 0}, "on_each_pair's_order": {"agree": 1, "disagree": 0}, "mean_difference": -5.8, "mean_absolute_difference_as_percent_of_the_mean_size": 19.2, "mean_absolute_difference_in_changes_between_members_as_percent_of_their_mean_size": 420.4}}}]}